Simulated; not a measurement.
{"formula": "Cu4SiP10", "space_group": "R3m", "property": "plasma frequency and Fermi velocity", "method": {"name": "r²SCAN", "program": "The DFT code and BoltzTraP2 26.3.1", "known_error": "In our tests on 28 metals, its plasma frequencies missed the measured ones by 13% in the median and were mostly too high, most of all in the magnets Fe and FeSn, at 1.7 and 2.6 times the measured."}, "notes": ["BoltzTraP2 interpolated the bands from 111 irreducible k-points. The sums over the Fermi surface are at 300 K, without spin–orbit coupling. The plasma frequency is Drude's, unscreened. All electrons are taken to have one mean free path λ, which isn't calculated. Correlations that make electrons heavier are left out."], "caution": "Some of these results are doubtful; see the notes after them.", "structure": {"cell": {"a": 7.048, "c": 17.418}, "sites": [["Cu", "3a", 0, 0, 0], ["Cu", "9b", 0.1313, 0.8687, 0.4697], ["Si", "3a", 0, 0, 0.5875], ["P", "3a", 0, 0, 0.1261], ["P", "9b", 0.1653, 0.8347, 0.8309], ["P", "9b", 0.1648, 0.8352, 0.3355], ["P", "9b", 0.1668, 0.8332, 0.9546]], "relaxed_in": "r²SCAN", "starting_structure": "a guess, made by putting other elements into another crystal's structure, and relaxing or resizing it with learned potentials"}, "values": {"plasma_frequency_eV": 1.23, "rms_fermi_velocity_1e5_m_per_s": 5.07, "resistivity_times_mean_free_path_1e-16_ohm_m2": 172, "lowest_plasma_frequency_eV": 1.18, "highest_plasma_frequency_eV": 1.34, "resistivity_times_mean_free_path_along_best_axis_1e-16_ohm_m2": 169, "resistivity_times_mean_free_path_along_worst_axis_1e-16_ohm_m2": 177}, "ground_state": {"method": "r²SCAN", "program": "dft", "energy_above_hull_meV_per_atom": 66, "magnetic_order": "none"}, "notes_on_the_results": {"notes": ["The plasma frequency is 1.18 eV in the ab plane and 1.34 along c, with a root mean square of 1.23. On their own k-mesh, these sums have 0.038 states per eV and atom at the Fermi level.", "The resistivity times λ is 169 × 10⁻¹⁶ Ω m² in the ab plane and 177 along c, with a harmonic mean of 172.", "In this method it has few carriers, whose number rests on a slight overlap of the bands, so these figures are only rough."]}, "run_times": {"this_property": ["r²SCAN single point with band energies, 3 runs (15 atoms, 6×6×6 k-mesh): from 11 s (bands at 44 k-points) to 25 s (bands at 320 k-points) on 16 vCPUs (AMD EPYC), summing to 48 s.", "BoltzTraP2, band interpolation and Boltzmann transport, 2 runs (15 atoms, 5 bands): 3 s (44 irreducible k-points) and 3 s (111 irreducible k-points) on 4 vCPUs (AMD EPYC).", "Together these used 13 vCPU-minutes."]}}